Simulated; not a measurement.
{"formula": "Sr4PtTi3O12", "space_group": "P4/m", "property": "phonon spectrum", "method": {"name": "harmonic phonons by finite displacements in r²SCAN", "program": "The DFT code for the forces and phonopy 4.13 for the interpolation, with our own scripts for the force constants and sums", "known_error": "In our tests of r²SCAN on insulators without moments, the highest optical frequency at Γ, without any longitudinal shift, was typically 1.3% from the measured one (91 crystals) and the entropy at 298 K 1.2% (62), with nine in ten within about 6 and 4%, but one soft polar mode was 30% too low."}, "notes": ["The force constants are from frozen waves at 6 distinct wavevectors, on a superlattice that is at least 11 Å across.", "The LO–TO splitting is from Born charges and ε∞ found by perturbation theory with r²SCAN.", "The sums over the modes are given whether or not the crystal survives to each temperature, and leave out anharmonicity and thermal expansion.", "An instability between the calculated wavevectors could be missed, as could a weak one to a uniform strain.", "The Debye temperature is that of a Debye spectrum with the same mean frequency, and can lie far from the usual one, which rests on the sound waves.", "The dispersion's lines are in the reciprocal axes of the conventional cell, and run from Γ up to the wave that doubles the primitive cell. A point with * is interpolated, which is least sure for the lowest branches, and can make a real mode imaginary. At ζ = 0 the longitudinal modes have their shift for that direction.", "The values leave out spin–orbit coupling.", "The remaining notes are on the crystal's structure and ground state.", "In our tests on compounds of Rh, Ir, Pd, Pt or Au with oxygen or a halogen, the gap in r²SCAN was typically 30 to 50% narrower than HSE06's, which may itself be too wide."], "structure": {"cell": {"a": 5.524, "c": 7.861}, "sites": [["Sr", "4i", 0, 0.5, 0.2533], ["Pt", "1a", 0, 0, 0], ["Ti", "1b", 0, 0, 0.5], ["Ti", "1c", 0.5, 0.5, 0], ["Ti", "1d", 0.5, 0.5, 0.5], ["O", "2g", 0, 0, 0.2536], ["O", "2h", 0.5, 0.5, 0.2508], ["O", "4j", 0.2194, 0.2879, 0], ["O", "4k", 0.2347, 0.7345, 0.5]], "relaxed_in": "r²SCAN", "starting_structure": "a guess, made by putting other elements into another crystal's structure, and relaxing or resizing it with learned potentials"}, "values": {"has_imaginary_modes": false, "highest_frequency_cm-1": 826, "optical_frequencies_at_gamma_cm-1": [29, 29, 75, 78, 78, 93, 107, 107, 109, 109, 109, 141, 141, 141, 146, 151, 151, 160, 169, 169, 201, 246, 257, 257, 274, 274, 279, 280, 280, 293, 309, 309, 326, 330, 330, 340, 340, 353, 385, 426, 426, 459, 459, 463, 491, 491, 506, 516, 516, 575, 575, 593, 597, 707, 761, 797, 825], "frequencies_at_zone_boundary_cm-1": {"M": [53, 53, 90, 100, 105, 110, 110, 112, 116, 116, 118, 118, 120, 132, 132, 133, 138, 138, 166, 171, 216, 246, 246, 264, 264, 278, 278, 282, 282, 285, 285, 292, 295, 316, 316, 328, 328, 333, 334, 336, 368, 378, 378, 454, 454, 474, 478, 478, 494, 519, 519, 555, 576, 576, 589, 661, 745, 764, 802, 804], "Z": [55, 55, 79, 79, 92, 101, 101, 119, 119, 120, 127, 130, 132, 132, 132, 137, 137, 156, 156, 173, 173, 174, 174, 178, 191, 227, 259, 259, 287, 287, 288, 297, 314, 317, 317, 322, 333, 333, 363, 363, 389, 418, 418, 438, 460, 460, 460, 491, 507, 517, 517, 530, 575, 575, 614, 707, 761, 788, 802, 822], "X": [68, 91, 92, 96, 108, 109, 114, 114, 123, 126, 127, 128, 132, 147, 157, 163, 165, 175, 186, 187, 191, 194, 206, 208, 236, 243, 272, 282, 288, 288, 304, 312, 318, 326, 330, 334, 344, 349, 357, 369, 371, 376, 400, 415, 448, 456, 487, 491, 498, 511, 513, 524, 590, 613, 662, 704, 774, 780, 802, 812], "R": [97, 98, 100, 101, 106, 110, 110, 110, 111, 114, 115, 121, 157, 166, 166, 181, 184, 188, 194, 199, 202, 218, 220, 226, 236, 251, 273, 279, 295, 298, 307, 309, 316, 325, 328, 330, 330, 358, 364, 366, 383, 386, 388, 405, 432, 470, 470, 481, 508, 511, 513, 531, 579, 613, 704, 716, 786, 797, 797, 809], "A": [105, 106, 107, 107, 107, 107, 109, 109, 115, 117, 118, 118, 124, 140, 151, 151, 183, 183, 184, 186, 186, 229, 229, 245, 246, 253, 271, 283, 283, 284, 284, 295, 329, 329, 333, 333, 341, 358, 358, 363, 375, 375, 400, 402, 448, 448, 478, 478, 511, 521, 521, 565, 575, 575, 584, 716, 766, 776, 793, 797]}, "dispersion_cm-1": {"(ζ, 0, 0)": {"ζ = 0": [0, 0, 0, 29, 29, 75, 78, 93, 107, 107, 109, 109, 109, 141, 141, 141, 143, 146, 151, 160, 163, 169, 201, 239, 246, 257, 266, 274, 274, 279, 280, 284, 293, 309, 326, 330, 330, 334, 340, 353, 385, 426, 426, 440, 459, 463, 471, 491, 491, 506, 516, 531, 575, 593, 597, 707, 761, 764, 797, 825], "ζ = 1/4*": [48, 60, 82, 89, 92, 97, 104, 106, 109, 112, 114, 121, 131, 135, 138, 138, 146, 157, 165, 181, 194, 201, 214, 219, 237, 250, 251, 259, 280, 290, 293, 304, 313, 314, 315, 332, 337, 345, 359, 360, 384, 407, 421, 423, 436, 457, 489, 492, 500, 501, 516, 527, 590, 591, 629, 708, 763, 773, 798, 824], "ζ = 1/2": [68, 91, 92, 96, 108, 109, 114, 114, 123, 126, 127, 128, 132, 147, 157, 163, 165, 175, 186, 187, 191, 194, 206, 208, 236, 243, 272, 282, 288, 288, 304, 312, 318, 326, 330, 334, 344, 349, 357, 369, 371, 376, 400, 415, 448, 456, 487, 491, 498, 511, 513, 524, 590, 613, 662, 704, 774, 780, 802, 812]}, "(ζ, ζ, 0)": {"ζ = 0": [0, 0, 0, 29, 29, 75, 78, 93, 107, 107, 109, 109, 109, 141, 141, 141, 143, 146, 151, 160, 163, 169, 201, 239, 246, 257, 266, 274, 274, 279, 280, 284, 293, 309, 326, 330, 330, 334, 340, 353, 385, 426, 426, 440, 459, 463, 471, 491, 491, 506, 516, 531, 575, 593, 597, 707, 761, 764, 797, 825], "ζ = 1/4*": [33, 80, 83, 94, 104, 105, 106, 111, 114, 124, 124, 125, 128, 133, 137, 153, 154, 162, 169, 188, 191, 212, 221, 228, 233, 247, 272, 274, 279, 282, 292, 295, 303, 313, 327, 332, 339, 345, 354, 368, 369, 391, 400, 430, 441, 468, 490, 493, 496, 506, 509, 533, 582, 590, 647, 666, 763, 787, 800, 819], "ζ = 1/2": [53, 53, 90, 100, 105, 110, 110, 112, 116, 116, 118, 118, 120, 132, 132, 133, 138, 138, 166, 171, 216, 246, 246, 264, 264, 278, 278, 282, 282, 285, 285, 292, 295, 316, 316, 328, 328, 333, 334, 336, 368, 378, 378, 454, 454, 474, 478, 478, 494, 519, 519, 555, 576, 576, 589, 661, 745, 764, 802, 804]}, "(0, 0, ζ)": {"ζ = 0": [0, 0, 0, 29, 29, 78, 78, 93, 107, 107, 109, 109, 109, 141, 141, 141, 146, 151, 151, 159, 169, 169, 188, 201, 253, 257, 257, 274, 274, 280, 280, 293, 309, 309, 326, 330, 330, 338, 340, 340, 385, 426, 426, 447, 459, 459, 463, 491, 494, 516, 516, 535, 575, 575, 597, 707, 761, 771, 797, 825], "ζ = 1/4*": [37, 37, 73, 73, 74, 92, 92, 95, 105, 105, 115, 115, 115, 137, 138, 138, 141, 147, 147, 165, 165, 175, 192, 224, 230, 230, 250, 266, 266, 284, 284, 295, 313, 313, 324, 329, 329, 335, 354, 354, 387, 422, 422, 442, 460, 460, 461, 491, 503, 517, 517, 530, 575, 575, 605, 707, 760, 778, 800, 825], "ζ = 1/2": [55, 55, 79, 79, 92, 101, 101, 119, 119, 120, 127, 130, 132, 132, 132, 137, 137, 156, 156, 173, 173, 174, 174, 178, 191, 227, 259, 259, 287, 287, 288, 297, 314, 317, 317, 322, 333, 333, 363, 363, 389, 418, 418, 438, 460, 460, 460, 491, 507, 517, 517, 530, 575, 575, 614, 707, 761, 788, 802, 822]}}, "density_of_states": {"bin_width_cm-1": 50, "percent_of_modes": [0, 6, 18, 10, 9, 9, 11, 8, 4, 6, 5, 3, 1, 2, 1, 4, 3]}, "mean_frequency_cm-1": 324, "mean_frequency_by_element_cm-1": {"Sr": 129, "Pt": 206, "Ti": 304, "O": 405}, "debye_temperature_of_the_mean_frequency_K": 622, "widest_gap_cm-1": 28, "branch_groups": [{"branches": 56, "range_cm-1": [0, 717], "kinetic_energy_percent": {"O": 57, "Sr": 21, "Ti": 16}}, {"branches": 4, "range_cm-1": [745, 826], "kinetic_energy_percent": {"O": 95}}], "zero_point_energy_meV_per_atom": 60.3, "vibrational_free_energy_meV_per_atom": {"50 K": 60, "100 K": 58, "200 K": 48, "298 K": 29, "600 K": -65, "1000 K": -246}, "vibrational_entropy_J_per_K_mol_atoms": {"50 K": 1.4, "100 K": 5.6, "200 K": 14.5, "298 K": 21.7, "600 K": 37.0, "1000 K": 49.3}, "isochoric_heat_capacity_J_per_K_mol_atoms": {"50 K": 3.5, "100 K": 9.2, "200 K": 16.4, "298 K": 19.9, "600 K": 23.4, "1000 K": 24.3}, "isochoric_specific_heat_at_298_K_J_per_g_K": 0.451, "mean_on_site_force_constant_N_per_m": {"Sr": 102, "Pt": 677, "Ti": 315, "O": 191}, "rms_displacement_along_one_axis_at_298_K_Å": {"Sr": 0.083, "Pt": 0.045, "Ti": 0.066, "O": 0.091}, "rms_displacement_along_one_axis_at_0_K_Å": {"Sr": 0.041, "Pt": 0.023, "Ti": 0.039, "O": 0.059}, "rms_displacement_by_axis_at_298_K_Å": {"Sr": {"c": 0.083, "perpendicular to c": 0.083}, "Pt": {"c": 0.045, "perpendicular to c": 0.045}, "Ti": {"c": 0.071, "perpendicular to c": 0.063}, "O": {"c": 0.093, "perpendicular to c": 0.089}}}, "ground_state": {"method": "r²SCAN", "program": "dft", "energy_above_hull_meV_per_atom": 0, "magnetic_order": "none"}, "notes_on_the_results": {"notes": ["The optical frequencies at Γ are without the shift of the longitudinal modes, which takes none above the highest.", "The zone's boundary is listed only where a wave doubles the cell. The softest mode there has 76% of its kinetic energy on O and 24% on Sr. O moves furthest.", "The remaining notes are on the crystal's structure and ground state.", "The crystal's relaxation began in space group P-1 with 20 atoms in the primitive cell, and ended within 0.03 Å of the higher symmetry of space group P4/m."]}, "run_times": {"this_property": ["r²SCAN single point (20 atoms, 128 k-points): 39 s on 4 vCPUs (Intel Xeon).", "r²SCAN single point, 85 runs: from 18 s (20 atoms, 128 k-points) to 1.9 min (40 atoms, 64 k-points) on 16 vCPUs, summing to 83 min.", "r²SCAN DFPT permittivity and Born charges with their ground state (20 atoms, 64 k-points, further k-points of its own for the field's response): 2.0 min on 16 vCPUs (Intel Xeon).", "phonopy, phonon spectrum and thermal properties from given force constants (20 atoms): 3 s on 4 vCPUs (AMD EPYC).", "phonopy, phonon density of states from given force constants (20 atoms): 2 s on 4 vCPUs (AMD EPYC).", "phonopy, phonon dispersion from given force constants (20 atoms): 2 s on 4 vCPUs (AMD EPYC).", "Together these used 23 vCPU-hours."]}}